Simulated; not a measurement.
{"formula": "MgSb2F12", "space_group": "P-1", "property": "Bader charges", "method": {"name": "r²SCAN+rVV10, with Bader's analysis of the density", "program": "our DFT code", "known_error": "In our tests on over 100 crystals, our DFT code's and VASP's mean charges of an element differed by 0.01 e in the median, and by about 0.3 e at most, in perchlorates, where our DFT code's match a calculation with all the electrons."}, "notes": ["Sites are numbered by element in the order of the structure's list, and are given only where an element's atoms differ by 0.05 e or more.", "A Bader charge is not an oxidation state: in a salt it's usually smaller, and in an alloy it also counts how the atoms share the space.", "Our own script averages the atoms' charges, and gives any maximum of the density on a bond between two like atoms of a non-metal or metalloid to those atoms.", "The values leave out spin–orbit coupling.", "The remaining notes are on the crystal's structure and ground state.", "The gap of a halide in r²SCAN+rVV10 is typically 25 to 35% too narrow, by our tests."], "structure": {"cell": {"a": 4.933, "b": 5.337, "c": 8.507, "alpha": 74.33, "beta": 89.59, "gamma": 63}, "sites": [["Mg", "1a", 0, 0, 0], ["Sb", "2i", 0.2654, 0.5104, 0.7337], ["F", "2i", 0.0092, 0.7339, 0.8724], ["F", "2i", 0.0345, 0.2604, 0.4468], ["F", "2i", 0.0737, 0.26, 0.807], ["F", "2i", 0.4502, 0.7464, 0.0636], ["F", "2i", 0.4575, 0.7456, 0.7112], ["F", "2i", 0.4617, 0.7467, 0.3708]], "relaxed_in": "r²SCAN+rVV10", "starting_structure": "a guess, made by putting other elements into another crystal's structure, and relaxing or resizing it with learned potentials"}, "values": {"mean_charges_e": {"Mg": 1.81, "Sb": 3.41, "F": -0.72}, "charges_of_unlike_sites_e": {"F1": -0.76, "F2": -0.67, "F3": -0.76, "F4": -0.77, "F5": -0.68, "F6": -0.68}, "mean_basin_volumes_Å3": {"Mg": 4.6, "Sb": 8.2, "F": 14.1}}, "ground_state": {"method": "r²SCAN+rVV10", "program": "our DFT code", "energy_above_hull_meV_per_atom": 0, "magnetic_order": "none"}, "run_times": {"this_property": ["Our DFT code, r²SCAN+rVV10 single point with Bader charges (15 atoms, 224 k-points): 10 s on 16 vCPUs (AMD EPYC)."]}}